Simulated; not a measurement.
{"series": "The 180° wall on (11-20), the armchair inversion boundary, in GaN, on its own relaxed lattice, with a defect at (0.667, 0.333, 0) of the non-polar parent's cell, in a supercell of 240 sites", "what_changes": "the defect", "about": "These values are gathered from the members' own records, and the series may have further members that aren't given here. A pair of members is compared in the methods that have both. The methods disagree on it if two put it in opposite orders, each by more than any stated margin, and it's otherwise too close to tell if one is within that margin. Signs are counted likewise. A percentage is null where the mean size is within the margin. Agreement between methods doesn't show that they're right.", "quantities": [{"quantity": "the defect's binding energy to the wall, in eV", "methods_and_checks": ["Plane-wave PAW DFT at 0 K in the DFT code. The structures are r²SCAN+rVV10's, and the other methods are single points on those, scaled to their own lattices. No measured binding energy was found. In cells of 1.5 to 2.25 times the area, those of 54 cases in wurtzites changed on average by 7% of their mean size (one more took another form), three in PbTiO₃ by 27% and nine in HfO₂ by 23%."], "members": [{"member": "O in place of N, with a charge of +1", "r²SCAN+rVV10": 0.168, "r²SCAN": 0.165, "PBEsol": 0.163, "LDA": 0.17, "HSE06": 0.167}, {"member": "a vacancy of N, with a charge of +1", "r²SCAN+rVV10": 0.311, "r²SCAN": 0.298, "PBEsol": 0.282, "LDA": 0.3, "HSE06": 0.28}], "agreement": {"margin": 0.02, "all methods": {"on_each_member's_sign": {"agree": 2, "disagree": 0}, "on_each_pair's_order": {"agree": 1, "disagree": 0}}, "r²SCAN against r²SCAN+rVV10": {"on_each_member's_sign": {"agree": 2, "disagree": 0}, "on_each_pair's_order": {"agree": 1, "disagree": 0}, "mean_difference": -0.008, "mean_absolute_difference_as_percent_of_the_mean_size": 3.3, "mean_absolute_difference_in_changes_between_members_as_percent_of_their_mean_size": 7.0}, "PBEsol against r²SCAN+rVV10": {"on_each_member's_sign": {"agree": 2, "disagree": 0}, "on_each_pair's_order": {"agree": 1, "disagree": 0}, "mean_difference": -0.017, "mean_absolute_difference_as_percent_of_the_mean_size": 7.1, "mean_absolute_difference_in_changes_between_members_as_percent_of_their_mean_size": 16.8}, "LDA against r²SCAN+rVV10": {"on_each_member's_sign": {"agree": 2, "disagree": 0}, "on_each_pair's_order": {"agree": 1, "disagree": 0}, "mean_difference": -0.0045, "mean_absolute_difference_as_percent_of_the_mean_size": 2.7, "mean_absolute_difference_in_changes_between_members_as_percent_of_their_mean_size": 9.1}, "HSE06 against r²SCAN+rVV10": {"on_each_member's_sign": {"agree": 2, "disagree": 0}, "on_each_pair's_order": {"agree": 1, "disagree": 0}, "mean_difference": -0.016, "mean_absolute_difference_as_percent_of_the_mean_size": 6.7, "mean_absolute_difference_in_changes_between_members_as_percent_of_their_mean_size": 21.0}}}, {"quantity": "the barrier of the step through the defect, as the mean of its two directions, less the clean wall's, in eV", "methods_and_checks": ["Plane-wave PAW DFT at 0 K in the DFT code. The structures are r²SCAN+rVV10's, and the other methods are single points on those, scaled to their own lattices. These barriers are for a periodic cell, and none has been checked against a measurement. In AlN eight defects' effects on one changed by 100% of their mean size, on average, in a cell of twice the area. The wall was held flat, so that all the rows of atoms in one plane reverse together. A wall that moves row by row meets lower barriers."], "members": [{"member": "O in place of N, with a charge of +1", "r²SCAN+rVV10": -0.15, "r²SCAN": -0.145, "PBEsol": -0.149, "LDA": -0.155, "HSE06": -0.14}, {"member": "a vacancy of N, with a charge of +1", "r²SCAN+rVV10": -0.292, "r²SCAN": -0.282, "PBEsol": -0.281, "LDA": -0.296, "HSE06": -0.269}], "agreement": {"margin": 0.02, "all methods": {"on_each_member's_sign": {"agree": 2, "disagree": 0}, "on_each_pair's_order": {"agree": 1, "disagree": 0}}, "r²SCAN against r²SCAN+rVV10": {"on_each_member's_sign": {"agree": 2, "disagree": 0}, "on_each_pair's_order": {"agree": 1, "disagree": 0}, "mean_difference": 0.0075, "mean_absolute_difference_as_percent_of_the_mean_size": 3.4, "mean_absolute_difference_in_changes_between_members_as_percent_of_their_mean_size": 3.5}, "PBEsol against r²SCAN+rVV10": {"on_each_member's_sign": {"agree": 2, "disagree": 0}, "on_each_pair's_order": {"agree": 1, "disagree": 0}, "mean_difference": 0.006, "mean_absolute_difference_as_percent_of_the_mean_size": 2.7, "mean_absolute_difference_in_changes_between_members_as_percent_of_their_mean_size": 7.0}, "LDA against r²SCAN+rVV10": {"on_each_member's_sign": {"agree": 2, "disagree": 0}, "on_each_pair's_order": {"agree": 1, "disagree": 0}, "mean_difference": -0.0045, "mean_absolute_difference_as_percent_of_the_mean_size": 2.0, "mean_absolute_difference_in_changes_between_members_as_percent_of_their_mean_size": 0.7}, "HSE06 against r²SCAN+rVV10": {"on_each_member's_sign": {"agree": 2, "disagree": 0}, "on_each_pair's_order": {"agree": 1, "disagree": 0}, "mean_difference": 0.0165, "mean_absolute_difference_as_percent_of_the_mean_size": 7.5, "mean_absolute_difference_in_changes_between_members_as_percent_of_their_mean_size": 9.2}}}, {"quantity": "the highest climb to pass the defect, in the harder direction, less the clean wall's barrier, in eV", "methods_and_checks": ["Plane-wave PAW DFT at 0 K in the DFT code. The structures are r²SCAN+rVV10's, and the other methods are single points on those, scaled to their own lattices. These barriers are for a periodic cell, and none has been checked against a measurement. In AlN eight defects' effects on one changed by 100% of their mean size, on average, in a cell of twice the area. The wall was held flat, so that all the rows of atoms in one plane reverse together. A wall that moves row by row meets lower barriers."], "members": [{"member": "O in place of N, with a charge of +1", "r²SCAN+rVV10": 0.168, "r²SCAN": 0.165, "PBEsol": 0.164, "LDA": 0.17, "HSE06": 0.167}, {"member": "a vacancy of N, with a charge of +1", "r²SCAN+rVV10": 0.311, "r²SCAN": 0.298, "PBEsol": 0.282, "LDA": 0.3, "HSE06": 0.282}], "agreement": {"margin": 0.02, "all methods": {"on_each_member's_sign": {"agree": 2, "disagree": 0}, "on_each_pair's_order": {"agree": 1, "disagree": 0}}, "r²SCAN against r²SCAN+rVV10": {"on_each_member's_sign": {"agree": 2, "disagree": 0}, "on_each_pair's_order": {"agree": 1, "disagree": 0}, "mean_difference": -0.008, "mean_absolute_difference_as_percent_of_the_mean_size": 3.3, "mean_absolute_difference_in_changes_between_members_as_percent_of_their_mean_size": 7.0}, "PBEsol against r²SCAN+rVV10": {"on_each_member's_sign": {"agree": 2, "disagree": 0}, "on_each_pair's_order": {"agree": 1, "disagree": 0}, "mean_difference": -0.0165, "mean_absolute_difference_as_percent_of_the_mean_size": 6.9, "mean_absolute_difference_in_changes_between_members_as_percent_of_their_mean_size": 17.5}, "LDA against r²SCAN+rVV10": {"on_each_member's_sign": {"agree": 2, "disagree": 0}, "on_each_pair's_order": {"agree": 1, "disagree": 0}, "mean_difference": -0.0045, "mean_absolute_difference_as_percent_of_the_mean_size": 2.7, "mean_absolute_difference_in_changes_between_members_as_percent_of_their_mean_size": 9.1}, "HSE06 against r²SCAN+rVV10": {"on_each_member's_sign": {"agree": 2, "disagree": 0}, "on_each_pair's_order": {"agree": 1, "disagree": 0}, "mean_difference": -0.015, "mean_absolute_difference_as_percent_of_the_mean_size": 6.3, "mean_absolute_difference_in_changes_between_members_as_percent_of_their_mean_size": 19.6}}}]}